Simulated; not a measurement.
{"material": "P-3m1 GeSb₄Te₇(0001) on Fm-3m PbSe(111)", "family": "junctions of semiconductors and insulators", "design": {"substrate": "PbSe", "film": "GeSb4Te7", "fit": 1}, "method": "Our DFT code. r²SCAN+rVV10 with PAW at 480 eV and a dipole correction, on two stoichiometric slabs that meet at one interface, in vacuum. A metal's slab is about 12 Å thick, and another's about 18 to 22 Å, or less in the densest crystals. The learned potential PET-MAD, with D3, thins the strained film, relaxes each slab's far face, and searches the placings of a few stored endings. It moves a magnetic metal, and some other magnets, only as a whole, and those thin as a usual metal does. For up to three pairs of endings, DFT then relaxes up to 6 Å on each side of the interface, with the rest of the film rigid, and the same atoms of each slab alone. The values are those of the pair with the highest work of separation less the cost of its two cuts, which is the potential's less what the bare slabs gain in DFT. Band edges are the unstrained bulk crystals' in HSE06, plus spin–orbit shifts from r²SCAN in VASP where an element is as heavy as Cu (in a magnet, only with Se, Br, Te or I). They are lined up by the atoms' potentials in each slab's middle, and followed to the interface along any field there. Where a metal's carriers enter r²SCAN's own bands, they are read just behind the relaxed atoms. The crystals were relaxed once beforehand in VASP's r²SCAN+rVV10, and PET-MAD ranked their faces.", "check_against_measurements": {"summary": "The valence offsets were compared with published measurements on 103 pairs, whatever face was measured, and the conduction offsets on 40, many of them derived from measured gaps. They were 0.91 and 0.93 eV off (root mean square). Half of the valence offsets were within 0.38 eV, but 19 missed by over 1 eV, and the worst by 3.9 eV. Sorted afterwards, those with a face that is said to be made neutral by a partly filled plane, or with a warning of a field, did no better than predicting no change, and those with a gap of over 6 eV were about 1.2 eV off. The work and the dipole are unchecked. About a fifth of the library was added after this comparison: most of its magnets, ordered alloys and semimetals, every crystal of over 24 atoms, and those with Pr, Nd or a noble gas.", "properties": {"valence offset": {"bar": "missed, with a mean error in a change of 0.92 eV, against a bar of 0.35 and 1.76 for predicting no change", "least_change_taken_as_resolved": "0.95 eV"}, "conduction offset": {"bar": "missed, with a mean error in a change of 0.70 eV, against a bar of 0.35 and 1.42 for predicting no change", "least_change_taken_as_resolved": "0.95 eV"}}}, "known_limit": "Our DFT code often warns that a k-mesh, which is shifted off Γ, lacks the crystal's symmetry. For 107 bulk crystals with that warning, the HSE06 gaps were within 0.1 eV of VASP's. Its effect on the slabs is untested.", "no_result": "The band edges of bulk GeSb₄Te₇ couldn't be calculated, so no DFT was run on the interface. The electrons did not reach self-consistency.", "run_times": ["structure search with the learned potential PET-MAD and D3 (52 atoms): 94 s on 16 vCPUs (Intel Xeon).", "r²SCAN+rVV10 potentials and edges of a bulk crystal in our DFT code, 2 runs (2 to 12 atoms): 4 to 17 s each on 16 vCPUs (AMD EPYC).", "HSE06 band edges of a bulk crystal in our DFT code, 2 runs (2 to 12 atoms): 6 to 36 s each on 16 vCPUs (AMD EPYC)."]}